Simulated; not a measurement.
{"material": "Fm-3m NbN(100) on P6₃/mmc MoS₂(0001)", "family": "metals on semiconductors and insulators", "design": {"substrate": "MoS2", "film": "NbN", "fit": 1}, "method": "One abrupt interface between two stoichiometric slabs in vacuum, at 0 K, with the film strained to the substrate. Indices are on the axes of each space group's standard setting. Each crystal was relaxed beforehand in r²SCAN+rVV10 in VASP. The learned potential PET-MAD ranked its faces and endings, and with D3 chose the arrangement, and but for magnetic metals and some other magnets set the film's thinning and inner displacements and each slab's far face, which DFT holds as they are. r²SCAN+rVV10 in our DFT code (PAW, 480 eV, dipole correction) relaxed up to 6 Å on each side of the interface, and the same atoms of each slab alone, for up to three pairs of endings. The values are those of the pair with the highest work of separation less the cost of its two cuts, which is the potential's less what the bare slabs gain in DFT. Band edges are those of the unstrained bulk crystals in HSE06, plus any spin–orbit shift from r²SCAN in VASP, lined up by the atoms' potentials in each slab's middle, and followed to the interface along any field there.", "check_against_measurements": {"summary": "The barriers were compared with published measurements on 249 pairs, whatever face was measured and with a pair's two barriers related by its measured gap, and were 0.45 eV off for electrons and 0.53 for holes (root mean square), with the largest misses on wide gaps. Their differences between two substrates under one metal beat predicting none, though for electrons only narrowly without the gaps of over 5 eV, but those between two metals on one substrate didn't: they were 0.44 eV off against 0.38, though 70% of those measured at 0.2 eV or more had the right sign. The works were compared with those of 62 pairs, mostly from liquid drops on ceramics or glass and then raised by 28% (the median by which the solid metals' calculated surface energies exceed their liquids' measured surface tensions), and were 0.76 J/m² too high on average, most of all on nitrides, SiC and diamond, and their differences were worse than predicting none (1.04 against 0.54 J/m²). The dipole is unchecked. Where two metals' barriers were calculated to differ by 0.65 eV or more, the measured difference was typically a third of that, so a ranking of metals is the calculation's, and may not hold in real contacts. The 25 electron barriers that were calculated at 0.6 eV or less, with 1.5 eV or more for holes, were 0.5 eV too low on average. About a fifth of the library was added after this comparison: most of its magnets, ordered alloys and semimetals, every crystal of over 24 atoms, and those with Pr, Nd or a noble gas. Eleven electron barriers with those metals, seven of them Cr's, were then 0.77 eV off, or 0.43 without Cr on BN, which was 2.2 eV too low. Three more were stopped unfinished.", "properties": {"electron barrier": {"bar": "missed, with an error in a change of substrate of 0.63 eV, against a bar of 0.40 and 1.31 for predicting no change", "least_change_taken_as_resolved": "0.65 eV"}, "hole barrier": {"bar": "missed, with an error in a change of substrate of 0.80 eV, against a bar of 0.40 and 1.71 for predicting no change", "least_change_taken_as_resolved": "0.8 eV"}}, "failed": {"a barrier's change between two metals on one substrate": "an error of 0.44 eV, against a bar of 0.40 and 0.38 for predicting no change", "work of separation": "an error in a change of 1.04 J/m², against a bar of 0.45 and 0.54 for predicting no change"}}, "known_limit": "Against measurements of liquid metals on crystals with a gap, this method's works of separation did worse than predicting no change. They are those of ideal, clean faces, and can be many times the measured ones, above all on diamond, SiC and nitrides.", "warnings": ["Nothing tests how far the two crystals would react in time, or whether this interface could be grown. Other faces, endings or oxygen contents can give very different values."], "substrate": {"formula": "MoS2", "space_group": "P6_3/mmc", "lattice_lengths_A": [3.175, 3.175, 12.402], "face": "(0001)", "cells_in_the_ending": 1, "outer_planes_before_relaxing": "S, Mo at 1.6 Å", "on_the_relaxed_bare_face": "each element's outermost atom lies at a depth of 0.0 Å for S and 1.6 Å for Mo", "hse06_gap_eV": 1.45, "r2scan_rvv10_gap_without_spin_orbit_coupling_eV": 1.01, "spin_orbit_coupling_included": true, "bare_ionisation_energy_eV": 5.73, "bare_electron_affinity_eV": 4.29}, "film": {"formula": "NbN", "space_group": "Fm-3m", "lattice_lengths_A": [4.404, 4.404, 4.404], "face": "(100)", "cells_in_the_ending": 1, "outer_planes_before_relaxing": "NbN, NbN at 2.2 Å", "on_the_relaxed_bare_face": "each element's outermost atom lies at a depth of 0.0 Å for N and 0.3 Å for Nb", "note": "The lattice lengths are the unstrained crystal's, and the bare levels the strained film's.", "bare_work_function_eV": 3.22}, "fit": "7 cells of NbN(100) on 8 of MoS₂(0001), with [011] along [11-20], in 69.8 Å² and 180 atoms; the film is strained by +1.9% and +0.9% in the plane and −0.2% along its normal", "values": {"electron_barrier_eV": 0.34, "hole_barrier_eV": 1.1, "work_of_separation_J_per_m2": 0.84, "shortest_distance_across_A": 2.68, "interface_dipole_eV": -1.41}, "standard_errors": {}, "definitions": {"electron_barrier_eV": "The substrate's conduction edge less the Fermi level.", "hole_barrier_eV": "The Fermi level less the substrate's valence edge.", "work_of_separation_J_per_m2": "The energy to part the interface into two relaxed slabs, with the film still strained.", "shortest_distance_across_A": "The shortest distance between an atom of the substrate and one of the film.", "interface_dipole_eV": "How far joining raises the film's levels against the substrate's, from where a common vacuum level puts them."}, "search": ["the learned potential PET-MAD, with D3's dispersion, relaxed 32 placings, and has a work of separation of 0.90 J/m² for this one", "MoS₂ ends, before relaxing and in one cell of its face, in S, Mo at 1.6 Å", "NbN ends, before relaxing and in one cell of its face, in NbN, NbN at 2.2 Å"], "other_endings": [], "bonding": "shortest distance across 2.68 Å (Nb–S, the film's atom first); contacts within 1.17 times their covalent radii and 0.7 Å of both atoms' shortest: Nb–S 10.0 per nm² at 2.68–3.11 Å", "structure": {"cell_A": [[3.175, 0.0, 0.0], [-0.0, 21.995, 0.0], [0.0, 0.0, 50.4]], "symbols": "S Mo S S Mo S S Mo S S Mo S S Mo S S Mo S S Mo S S Mo S S Mo S S Mo S S Mo S S Mo S S Mo S S Mo S S Mo S S Mo S S Mo S S Mo S S Mo S S Mo S S Mo S S Mo S S Mo S S Mo S S Mo S S Mo S S Mo S S Mo S S Mo S S Mo S S Mo S S Mo S Nb N Nb N Nb N Nb N Nb N Nb N Nb N Nb N Nb N Nb N Nb N Nb N Nb N Nb N Nb N Nb N Nb N Nb N Nb N Nb N Nb N Nb N Nb N Nb N Nb N Nb N Nb N Nb N Nb N Nb N Nb N Nb N Nb N Nb N Nb N Nb N Nb N Nb N Nb N Nb N Nb N Nb N", "substrate_atoms": 96, "positions_from_the_learned_potential_A": [[1.59, 0.92, 7.44], [3.17, 1.83, 8.99], [1.59, 0.92, 10.55], [3.17, 1.83, 13.6], [1.59, 0.92, 15.16], [3.17, 1.83, 16.71], [1.59, 0.92, 19.8], [3.17, 1.83, 21.36], [1.59, 0.92, 22.91], [3.15, 1.82, 26.24], [1.55, 0.89, 27.8], [3.09, 1.87, 29.34], [3.17, 3.67, 7.44], [1.59, 4.58, 8.99], [3.17, 3.67, 10.55], [1.59, 4.58, 13.6], [-0.0, 3.67, 15.16], [1.59, 4.58, 16.71], [-0.0, 3.67, 19.8], [1.59, 4.58, 21.36], [-0.0, 3.67, 22.91], [1.62, 4.53, 26.16], [0.04, 3.7, 27.77], [1.68, 4.74, 29.29], [1.59, 6.42, 7.44], [3.17, 7.33, 8.99], [1.59, 6.42, 10.55], [3.17, 7.33, 13.6], [1.59, 6.42, 15.16], [3.17, 7.33, 16.71], [1.59, 6.42, 19.8], [3.17, 7.33, 21.36], [1.59, 6.42, 22.91], [0.0, 7.26, 25.97], [1.58, 6.46, 27.6], [3.14, 7.51, 29.06], [3.17, 9.17, 7.44], [1.59, 10.08, 8.99], [3.17, 9.17, 10.55], [1.59, 10.08, 13.6], [3.17, 9.16, 15.16], [1.59, 10.08, 16.71], [3.17, 9.16, 19.8], [1.59, 10.08, 21.36], [3.17, 9.16, 22.91], [1.62, 10.03, 25.78], [0.03, 9.2, 27.4], [1.64, 10.18, 28.88], [1.59, 11.92, 7.44], [3.17, 12.83, 8.99], [1.59, 11.92, 10.55], [3.17, 12.83, 13.6], [1.59, 11.91, 15.16], [3.17, 12.83, 16.71], [1.59, 11.91, 19.8], [3.17, 12.83, 21.36], [1.59, 11.91, 22.91], [0.02, 12.84, 25.71], [1.6, 11.91, 27.26], [0.0, 12.78, 28.82], [3.17, 14.66, 7.44], [1.59, 15.58, 8.99], [3.17, 14.67, 10.55], [1.59, 15.58, 13.6], [-0.0, 14.66, 15.16], [1.59, 15.58, 16.71], [-0.0, 14.66, 19.8], [1.59, 15.58, 21.36], [-0.0, 14.66, 22.91], [1.61, 15.63, 25.82], [0.03, 14.62, 27.32], [1.63, 15.4, 28.92], [1.59, 17.41, 7.44], [3.17, 18.33, 8.99], [1.59, 17.41, 10.55], [-0.0, 18.33, 13.6], [1.59, 17.41, 15.16], [-0.0, 18.33, 16.71], [1.59, 17.41, 19.8], [-0.0, 18.33, 21.36], [1.59, 17.41, 22.91], [3.17, 18.37, 26.03], [1.57, 17.34, 27.52], [3.13, 18.14, 29.14], [3.17, 20.16, 7.44], [1.59, 21.08, 8.99], [3.17, 20.16, 10.55], [1.59, 21.08, 13.6], [-0.0, 20.16, 15.16], [1.59, 21.08, 16.71], [-0.0, 20.16, 19.8], [1.59, 21.08, 21.36], [-0.0, 20.16, 22.91], [1.62, 21.08, 26.2], [0.05, 20.09, 27.72], [1.68, 20.97, 29.33], [0.36, 0.37, 42.69], [1.95, 1.95, 42.96], [1.95, 1.94, 40.77], [0.36, 0.38, 40.6], [0.36, 0.37, 38.45], [1.94, 1.94, 38.45], [2.32, 1.94, 36.34], [0.74, 0.38, 36.26], [0.53, 0.31, 34.02], [2.15, 1.94, 34.13], [2.48, 1.94, 32.0], [0.7, 0.39, 31.87], [0.36, 19.23, 42.69], [1.95, 20.8, 42.96], [1.95, 20.8, 40.77], [0.36, 19.23, 40.6], [0.36, 19.22, 38.45], [1.94, 20.79, 38.45], [2.34, 20.8, 36.34], [0.74, 19.21, 36.27], [0.54, 19.3, 34.02], [2.14, 20.79, 34.16], [2.1, 20.83, 31.99], [0.69, 19.24, 31.88], [0.36, 16.08, 42.69], [1.95, 17.66, 42.96], [1.95, 17.66, 40.77], [0.36, 16.09, 40.6], [0.36, 16.08, 38.45], [1.94, 17.65, 38.45], [2.32, 17.62, 36.34], [0.73, 16.08, 36.21], [0.58, 16.04, 33.94], [2.17, 17.66, 34.11], [2.44, 17.65, 32.0], [0.73, 16.14, 31.75], [0.36, 12.94, 42.69], [1.95, 14.51, 42.96], [1.95, 14.51, 40.77], [0.36, 12.94, 40.6], [0.36, 12.94, 38.45], [1.94, 14.51, 38.45], [2.31, 14.53, 36.34], [0.73, 12.95, 36.25], [0.6, 12.87, 33.97], [2.19, 14.45, 34.1], [2.22, 14.63, 31.98], [0.68, 12.97, 31.86], [0.36, 9.8, 42.69], [1.95, 11.37, 42.96], [1.95, 11.37, 40.77], [0.36, 9.8, 40.6], [0.36, 9.8, 38.45], [1.94, 11.37, 38.45], [2.32, 11.36, 36.35], [0.73, 9.79, 36.22], [0.58, 9.85, 33.94], [2.18, 11.36, 34.14], [2.21, 11.31, 31.98], [0.71, 9.77, 31.77], [0.36, 6.66, 42.69], [1.95, 8.23, 42.96], [1.95, 8.23, 40.77], [0.36, 6.66, 40.6], [0.36, 6.65, 38.45], [1.94, 8.23, 38.45], [2.31, 8.24, 36.34], [0.74, 6.67, 36.25], [0.55, 6.58, 33.99], [2.17, 8.22, 34.09], [2.43, 8.22, 31.99], [0.71, 6.65, 31.85], [0.36, 3.52, 42.69], [1.95, 5.09, 42.96], [1.95, 5.09, 40.77], [0.36, 3.52, 40.6], [0.36, 3.51, 38.45], [1.94, 5.08, 38.45], [2.33, 5.09, 36.34], [0.74, 3.51, 36.26], [0.53, 3.57, 34.02], [2.14, 5.08, 34.15], [2.12, 5.04, 31.98], [0.69, 3.5, 31.87]], "relaxed_positions_A": [[1.59, 0.92, 7.44], [3.17, 1.83, 8.99], [1.59, 0.92, 10.55], [3.17, 1.83, 13.6], [1.59, 0.92, 15.16], [3.17, 1.83, 16.71], [1.59, 0.92, 19.8], [3.17, 1.83, 21.36], [1.59, 0.92, 22.91], [3.11, 1.88, 26.25], [1.52, 0.88, 27.77], [3.06, 1.86, 29.31], [3.17, 3.67, 7.44], [1.59, 4.58, 8.99], [3.17, 3.67, 10.55], [1.59, 4.58, 13.6], [0.0, 3.67, 15.16], [1.59, 4.58, 16.71], [0.0, 3.67, 19.8], [1.59, 4.58, 21.36], [0.0, 3.67, 22.91], [1.61, 4.61, 26.22], [0.02, 3.76, 27.79], [1.66, 4.72, 29.33], [1.59, 6.42, 7.44], [3.17, 7.33, 8.99], [1.59, 6.42, 10.55], [3.17, 7.33, 13.6], [1.59, 6.42, 15.16], [3.17, 7.33, 16.71], [1.59, 6.42, 19.8], [3.17, 7.33, 21.36], [1.59, 6.42, 22.91], [-0.04, 7.32, 26.1], [1.55, 6.5, 27.71], [3.09, 7.56, 29.22], [3.17, 9.17, 7.44], [1.59, 10.08, 8.99], [3.17, 9.17, 10.55], [1.59, 10.08, 13.6], [3.17, 9.16, 15.16], [1.59, 10.08, 16.71], [3.17, 9.16, 19.8], [1.59, 10.08, 21.36], [3.17, 9.16, 22.91], [1.6, 10.05, 25.9], [0.01, 9.26, 27.52], [1.63, 10.27, 29.03], [1.59, 11.92, 7.44], [3.17, 12.83, 8.99], [1.59, 11.92, 10.55], [3.17, 12.83, 13.6], [1.59, 11.91, 15.16], [3.17, 12.83, 16.71], [1.59, 11.91, 19.8], [3.17, 12.83, 21.36], [1.59, 11.91, 22.91], [0.0, 12.86, 25.79], [1.59, 11.95, 27.35], [-0.0, 12.84, 28.9], [3.17, 14.66, 7.44], [1.59, 15.58, 8.99], [3.17, 14.67, 10.55], [1.59, 15.58, 13.6], [0.0, 14.66, 15.16], [1.59, 15.58, 16.71], [0.0, 14.66, 19.8], [1.59, 15.58, 21.36], [0.0, 14.66, 22.91], [1.6, 15.63, 25.87], [0.02, 14.66, 27.38], [1.62, 15.44, 29.01], [1.59, 17.41, 7.44], [3.17, 18.33, 8.99], [1.59, 17.41, 10.55], [0.0, 18.33, 13.6], [1.59, 17.41, 15.16], [0.0, 18.33, 16.71], [1.59, 17.41, 19.8], [0.0, 18.33, 21.36], [1.59, 17.41, 22.91], [3.14, 18.37, 26.04], [1.55, 17.35, 27.54], [3.1, 18.2, 29.13], [3.17, 20.16, 7.44], [1.59, 21.08, 8.99], [3.17, 20.16, 10.55], [1.59, 21.08, 13.6], [0.0, 20.16, 15.16], [1.59, 21.08, 16.71], [0.0, 20.16, 19.8], [1.59, 21.08, 21.36], [0.0, 20.16, 22.91], [1.6, 21.11, 26.15], [0.01, 20.14, 27.68], [1.64, 21.0, 29.28], [0.36, 0.28, 42.66], [1.95, 1.85, 42.93], [1.94, 1.85, 40.74], [0.36, 0.28, 40.57], [0.35, 0.27, 38.41], [1.94, 1.84, 38.41], [2.37, 1.87, 36.34], [0.75, 0.32, 36.22], [0.5, 0.39, 34.04], [2.11, 1.96, 34.13], [2.44, 1.86, 31.98], [0.72, 0.32, 31.88], [0.36, 19.13, 42.66], [1.95, 20.7, 42.93], [1.94, 20.7, 40.74], [0.36, 19.13, 40.57], [0.35, 19.13, 38.41], [1.94, 20.7, 38.41], [2.38, 20.75, 36.34], [0.73, 19.2, 36.17], [0.55, 19.2, 33.96], [2.14, 20.79, 34.12], [2.21, 20.75, 31.97], [0.7, 19.27, 31.74], [0.36, 15.99, 42.66], [1.95, 17.56, 42.93], [1.94, 17.56, 40.74], [0.36, 15.99, 40.57], [0.35, 15.98, 38.41], [1.94, 17.55, 38.41], [2.31, 17.67, 36.33], [0.66, 16.13, 36.14], [0.51, 15.94, 33.9], [2.14, 17.59, 34.04], [2.37, 17.78, 31.92], [0.6, 16.22, 31.72], [0.36, 12.84, 42.66], [1.95, 14.42, 42.93], [1.94, 14.42, 40.74], [0.36, 12.85, 40.57], [0.35, 12.84, 38.41], [1.94, 14.41, 38.41], [2.23, 14.61, 36.33], [0.62, 13.0, 36.23], [0.54, 12.83, 33.96], [2.13, 14.39, 34.1], [2.05, 14.69, 31.94], [0.56, 12.93, 31.91], [0.36, 9.7, 42.66], [1.95, 11.28, 42.93], [1.94, 11.27, 40.74], [0.36, 9.7, 40.57], [0.35, 9.7, 38.41], [1.94, 11.27, 38.41], [2.25, 11.4, 36.32], [0.63, 9.81, 36.18], [0.4, 9.83, 33.92], [2.06, 11.35, 34.11], [2.14, 11.21, 31.95], [0.69, 9.66, 31.76], [0.36, 6.56, 42.66], [1.95, 8.13, 42.93], [1.94, 8.13, 40.74], [0.36, 6.56, 40.57], [0.35, 6.56, 38.41], [1.94, 8.13, 38.41], [2.26, 8.22, 36.31], [0.66, 6.62, 36.23], [0.51, 6.72, 34.01], [2.06, 8.27, 34.09], [2.48, 8.08, 31.93], [0.7, 6.5, 31.88], [0.36, 3.42, 42.66], [1.95, 4.99, 42.93], [1.94, 4.99, 40.74], [0.36, 3.42, 40.57], [0.35, 3.41, 38.41], [1.94, 4.99, 38.41], [2.34, 4.98, 36.33], [0.73, 3.44, 36.2], [0.52, 3.55, 34.02], [2.13, 5.14, 34.13], [2.09, 4.88, 31.98], [0.66, 3.38, 31.82]], "largest_force_eV_per_A": 0.074}, "run_times": ["structure search with the learned potential PET-MAD and D3 (180 atoms): 349 s on 16 vCPUs (AMD EPYC).", "r²SCAN+rVV10 potentials and edges of a bulk crystal in our DFT code (6 atoms): 5 s on 16 vCPUs (Intel Xeon).", "HSE06 band edges of a bulk crystal in our DFT code (6 atoms): 6 s on 16 vCPUs (AMD EPYC).", "r²SCAN+rVV10 relaxation of a slab in our DFT code, 4 runs (84 to 180 atoms): 88 to 3,954 s each on 16 vCPUs (AMD EPYC, Intel Xeon).", "r²SCAN+rVV10 single point of a slab in our DFT code (180 atoms): 203 s on 60 vCPUs (AMD EPYC).", "r²SCAN+rVV10 single point of a slab in our DFT code, 2 runs (84 to 96 atoms): 83 to 136 s each on 16 vCPUs (AMD EPYC)."]}